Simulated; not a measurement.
{"formula": "LaCrTe3", "space_group": "Pnma", "property": "magnetic ground state among collinear orders", "method": {"name": "r²SCAN+rVV10", "program": "dft", "known_error": "On insulators without a U in our tests, it told rightly whether a magnet has a net moment or is an antiferromagnet in 124 of 135, missed measured ordered moments by 0.4 μB on average, and gave an order to 9 of 22 that really have none. Its competing phases and elements may have used any of our builds. Put on one zero, their energies agreed within 0.13 meV per atom in nine of ten, but about one magnetic run in fifty ended in another state."}, "notes": ["The moments are spins alone, and a site's is that within a sphere whose radius is about 0.4 of its atom's shortest bond.", "A label such as Te1 counts that element's sites, in the structure's order.", "The values with spin–orbit coupling rest on a further run, with no atom moved and the spins started along c. All the others leave it out.", "The ground state's band edges weren't searched for again with spin–orbit coupling, so its gap with that may be too wide. The ground state's two gaps alone don't show whether spin–orbit coupling has inverted the bands."], "caution": "Some of these results are doubtful; see the notes after them.", "values": {"magnetic_order": "antiferromagnetic", "kind_of_order_is_decided_in_this_method": true, "net_moment_μB_per_formula_unit": 0.0, "site_moments_μB": {"Cr": [3.2, -3.2], "Te1": [0.04, -0.04], "Te2": [0.07, -0.07], "Te3": [0.12, -0.12]}, "with_spin_orbit": {"sizes_of_spin_moments_μB": {"Cr": 3.21}}, "without_it_on_the_same_k_points": {"sizes_of_spin_moments_μB": {"Cr": 3.2}}, "list_of_orders": [{"order": "the ground state's order (spins opposed in none of the Cr–Cr pairs at 3.87 Å, all at 6.51 Å and half at 7.38 Å)", "energy_meV_per_magnetic_atom": -13.7}, {"order": "spins opposed in none of the Cr–Cr pairs at 3.87 Å, none at 6.51 Å and all at 7.38 Å", "energy_meV_per_magnetic_atom": -6.2}, {"order": "spins opposed in all of the Cr–Cr pairs at 3.87 Å, all at 6.51 Å and all at 7.38 Å", "energy_meV_per_magnetic_atom": -0.2}, {"order": "parallel spins", "energy_meV_per_magnetic_atom": 0}]}, "structure": {"cell": {"a": 8.817, "b": 4.276, "c": 14.819}, "sites": [["La", "4c", 0.1004, 0.25, 0.1713], ["Cr", "4c", 0.338, 0.25, 0.9494], ["Te", "4c", 0.1866, 0.25, 0.7888], ["Te", "4c", 0.345, 0.25, 0.503], ["Te", "4c", 0.4886, 0.25, 0.1086]], "relaxed_in": "r²SCAN+rVV10", "starting_structure": "a guess, made by putting other elements into another crystal's structure, and relaxing or resizing it with learned potentials"}, "ground_state": {"method": "r²SCAN+rVV10", "program": "dft", "energy_above_hull_meV_per_atom": 0}, "notes_on_the_results": {"notes": ["By their coarse meshes of k-points, the list's energies can be several meV off.", "Spins are parallel out to 4.28 Å, and opposed in all of the Cr–Cr pairs at 6.51 Å and in none at 7.18 Å.", "This is the lowest state found from ten collinear starts. The list's distances and energies, per Cr, are from rougher runs with fewer k-points, on the structure relaxed from parallel spins. With the two compared states relaxed and with the full k-points, this state lies 14.5 meV per Cr below parallel spins. The list leaves out further states, from +3.0 up.", "Calculated moments can open a gap as narrow as this crystal's in one that is really a metal, as r²SCAN's do in TaSe₂, though a real gap may also be wider."]}}